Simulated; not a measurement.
{"material": "Pnma ZrPtGe(001) on Fm-3m CdO(100)", "family": "metals on semiconductors and insulators", "design": {"substrate": "CdO", "film": "ZrPtGe", "fit": 1}, "method": "One abrupt interface between two stoichiometric slabs in vacuum, at 0 K, with the film strained to the substrate. Indices are on the axes of each space group's standard setting. Each crystal was relaxed beforehand in r²SCAN+rVV10 in VASP. The learned potential PET-MAD ranked its faces and endings, and with D3 chose the arrangement, and but for magnetic metals and some other magnets set the film's thinning and inner displacements and each slab's far face, which DFT holds as they are. r²SCAN+rVV10 in our DFT code (PAW, 480 eV, dipole correction) relaxed up to 6 Å on each side of the interface, and the same atoms of each slab alone, for up to three pairs of endings. The values are those of the pair with the highest work of separation less the cost of its two cuts, which is the potential's less what the bare slabs gain in DFT. Band edges are those of the unstrained bulk crystals in HSE06, plus any spin–orbit shift from r²SCAN in VASP, lined up by the atoms' potentials in each slab's middle, and followed to the interface along any field there.", "check_against_measurements": {"summary": "The barriers were compared with published measurements on 249 pairs, whatever face was measured and with a pair's two barriers related by its measured gap, and were 0.45 eV off for electrons and 0.53 for holes (root mean square), with the largest misses on wide gaps. Their differences between two substrates under one metal beat predicting none, though for electrons only narrowly without the gaps of over 5 eV, but those between two metals on one substrate didn't: they were 0.44 eV off against 0.38, though 70% of those measured at 0.2 eV or more had the right sign. The works were compared with those of 62 pairs, mostly from liquid drops on ceramics or glass and then raised by 28% (the median by which the solid metals' calculated surface energies exceed their liquids' measured surface tensions), and were 0.76 J/m² too high on average, most of all on nitrides, SiC and diamond, and their differences were worse than predicting none (1.04 against 0.54 J/m²). The dipole is unchecked. Where two metals' barriers were calculated to differ by 0.65 eV or more, the measured difference was typically a third of that, so a ranking of metals is the calculation's, and may not hold in real contacts. The 25 electron barriers that were calculated at 0.6 eV or less, with 1.5 eV or more for holes, were 0.5 eV too low on average. About a fifth of the library was added after this comparison: most of its magnets, ordered alloys and semimetals, every crystal of over 24 atoms, and those with Pr, Nd or a noble gas. Eleven electron barriers with those metals, seven of them Cr's, were then 0.77 eV off, or 0.43 without Cr on BN, which was 2.2 eV too low. Three more were stopped unfinished.", "properties": {"electron barrier": {"bar": "missed, with an error in a change of substrate of 0.63 eV, against a bar of 0.40 and 1.31 for predicting no change", "least_change_taken_as_resolved": "0.65 eV"}, "hole barrier": {"bar": "missed, with an error in a change of substrate of 0.80 eV, against a bar of 0.40 and 1.71 for predicting no change", "least_change_taken_as_resolved": "0.8 eV"}}, "failed": {"a barrier's change between two metals on one substrate": "an error of 0.44 eV, against a bar of 0.40 and 0.38 for predicting no change", "work of separation": "an error in a change of 1.04 J/m², against a bar of 0.45 and 0.54 for predicting no change"}}, "known_limit": "Against measurements of liquid metals on crystals with a gap, this method's works of separation did worse than predicting no change. They are those of ideal, clean faces, and can be many times the measured ones, above all on diamond, SiC and nitrides. Our DFT code often warns that a k-mesh, which is shifted off Γ, lacks the crystal's symmetry. For 107 bulk crystals with that warning, the HSE06 gaps were within 0.1 eV of VASP's. Its effect on the slabs is untested.", "warnings": ["Nothing tests how far the two crystals would react in time, or whether this interface could be grown. Other faces, endings or oxygen contents can give very different values."], "caution": "Some of these results are doubtful; see the notes after them.", "substrate": {"formula": "CdO", "space_group": "Fm-3m", "lattice_lengths_A": [4.706, 4.706, 4.706], "face": "(100)", "cells_in_the_ending": 1, "outer_planes_before_relaxing": "CdO, CdO at 2.4 Å", "on_the_relaxed_bare_face": "each element's outermost atom lies at a depth of 0.0 Å for O and 0.0 Å for Cd", "hse06_gap_eV": 0.88, "r2scan_rvv10_gap_without_spin_orbit_coupling_eV": 0.06, "spin_orbit_coupling_included": true, "bare_ionisation_energy_eV": 5.72, "bare_electron_affinity_eV": 4.84}, "film": {"formula": "ZrPtGe", "space_group": "Pnma", "lattice_lengths_A": [6.677, 3.977, 7.685], "face": "(001)", "cells_in_the_ending": 1, "outer_planes_before_relaxing": "Ge, Zr at 0.5 Å, Zr at 1.5 Å, Ge at 2.0 Å", "on_the_relaxed_bare_face": "each element's outermost atom lies at a depth of 0.0 Å for Ge, 0.6 Å for Zr and 2.5 Å for Pt", "note": "The lattice lengths are the unstrained crystal's, and the bare levels the strained film's.", "bare_work_function_eV": 3.97}, "fit": "3 cells of ZrPtGe(001) on 7 of CdO(100), with [1-10] along [01-3], in 77.5 Å² and 194 atoms; the film is strained by +1.7% and −4.3% in the plane and +1.3% along its normal", "values": {"electron_barrier_eV": -1.27, "hole_barrier_eV": 2.15, "work_of_separation_J_per_m2": 1.91, "shortest_distance_across_A": 2.01, "interface_dipole_eV": 0.4}, "standard_errors": {"work_of_separation_J_per_m2": 0.05, "electron_barrier_eV": 1.28, "hole_barrier_eV": 1.28, "interface_dipole_eV": 1.28, "shortest_distance_across_A": 0.01}, "definitions": {"electron_barrier_eV": "The substrate's conduction edge less the Fermi level.", "hole_barrier_eV": "The Fermi level less the substrate's valence edge.", "work_of_separation_J_per_m2": "The energy to part the interface into two relaxed slabs, with the film still strained.", "shortest_distance_across_A": "The shortest distance between an atom of the substrate and one of the film.", "interface_dipole_eV": "How far joining raises the film's levels against the substrate's, from where a common vacuum level puts them.", "standard_errors": "Rough allowances for tied endings, a field in a slab, charge in r²SCAN's bands or a semimetal's gap on the k-mesh. They aren't statistical, and leave out the method's own error."}, "search": ["the learned potential PET-MAD, with D3's dispersion, relaxed 30 placings of 3 pairs of endings, and has a work of separation of 2.19 J/m² for this one", "CdO ends, before relaxing and in one cell of its face, in CdO, CdO at 2.4 Å", "ZrPtGe ends, before relaxing and in one cell of its face, in Ge, Zr at 0.5 Å, Zr at 1.5 Å, Ge at 2.0 Å"], "other_endings": ["in the same DFT with ZrPtGe ending in Pt, Ge at 0.4 Å, Zr at 0.9 Å, Zr at 1.9 Å, which ranks 0.04 J/m² behind: electron barrier −1.00 eV, hole barrier 1.88 eV, dipole +0.71 eV and work of separation 1.81 J/m², with a bare work function of 4.54 eV for ZrPtGe and Zr–O nearest across (its joined cell's furthest atom, of Zr, moved 0.71 Å; less sure, for charge in r²SCAN's own bands and a negative barrier)", "in the same DFT with ZrPtGe ending in Pt, Pt at 1.0 Å, Ge at 1.4 Å, Zr at 1.9 Å, which ranks 0.53 J/m² behind: electron barrier −0.55 eV, hole barrier 1.43 eV, dipole +0.47 eV and work of separation 1.36 J/m², with a bare work function of 4.75 eV for ZrPtGe and Ge–O nearest across (its joined cell's furthest atom, of Pt, moved 1.37 Å; less sure, for charge in r²SCAN's own bands, a negative barrier and a rearranged joined cell)", "another pair of endings ties with the first, in this ranking or in the potential's alone, so its values could have come first"], "bonding": "shortest distance across 2.01 Å (Zr–O, the film's atom first); contacts within 1.17 times their covalent radii and 0.7 Å of both atoms' shortest: Zr–O 6.5 per nm² at 2.01–2.17 Å, Ge–Cd 7.7 per nm² at 2.71–3.09 Å, Zr–Cd 2.6 per nm² at 3.49–3.65 Å", "structure": {"cell_A": [[3.327, 6.655, 0.0], [-9.982, 3.327, 0.0], [0.0, 0.0, 48.0]], "symbols": "Cd O Cd O Cd O Cd O Cd O Cd O Cd O Cd O Cd O Cd O Cd O Cd O Cd O Cd O Cd O Cd O Cd O Cd O Cd O Cd O Cd O Cd O Cd O Cd O Cd O Cd O Cd O Cd O Cd O Cd O Cd O Cd O Cd O Cd O Cd O Cd O Cd O Cd O Cd O Cd O Cd O Cd O Cd O Cd O Cd O Cd O Cd O Cd O Cd O Cd O Cd O Cd O Cd O Cd O Cd O Cd O Cd O Cd O Cd O Cd O Cd O Cd O Cd O Cd O Cd O Cd O Cd O Cd O Cd O Cd O Pt Pt Ge Zr Zr Ge Pt Pt Ge Zr Zr Ge Pt Pt Ge Zr Zr Ge Pt Pt Ge Zr Zr Ge Pt Pt Ge Zr Zr Ge Pt Pt Ge Zr Zr Ge Pt Pt Ge Zr Zr Ge Pt Pt Ge Zr Zr Ge Pt Pt Ge Zr Zr Ge", "substrate_atoms": 140, "positions_from_the_learned_potential_A": [[-4.99, 4.99, 6.98], [-6.66, 3.33, 6.97], [-6.66, 3.33, 9.3], [-5.0, 4.99, 9.32], [-4.99, 4.99, 11.64], [-6.65, 3.33, 11.64], [-6.65, 3.33, 14.0], [-4.99, 4.99, 14.0], [-4.99, 4.99, 16.35], [-6.65, 3.33, 16.35], [-6.65, 3.33, 18.7], [-4.99, 4.99, 18.7], [-4.99, 4.99, 21.05], [-6.65, 3.33, 21.05], [-6.65, 3.33, 23.41], [-4.99, 4.99, 23.41], [-4.96, 4.99, 25.71], [-6.66, 3.37, 25.87], [-6.7, 3.31, 28.1], [-4.88, 5.08, 28.59], [-4.99, 8.32, 6.98], [-6.66, 6.65, 6.97], [-6.66, 6.65, 9.3], [-5.0, 8.32, 9.32], [-4.99, 8.32, 11.64], [-6.65, 6.65, 11.64], [-6.65, 6.65, 14.0], [-4.99, 8.32, 14.0], [-4.99, 8.32, 16.35], [-6.65, 6.65, 16.35], [-6.65, 6.65, 18.7], [-4.99, 8.32, 18.7], [-4.99, 8.32, 21.05], [-6.65, 6.65, 21.05], [-6.65, 6.65, 23.41], [-4.99, 8.32, 23.41], [-4.98, 8.34, 25.71], [-6.59, 6.69, 25.91], [-6.69, 6.52, 28.09], [-5.82, 9.14, 29.98], [-1.66, 4.99, 6.98], [-3.33, 3.33, 6.97], [-3.33, 3.33, 9.3], [-1.67, 4.99, 9.32], [-1.66, 4.99, 11.64], [-3.33, 3.33, 11.64], [-3.33, 3.33, 14.0], [-1.66, 4.99, 14.0], [-1.66, 4.99, 16.35], [-3.33, 3.33, 16.35], [-3.33, 3.33, 18.7], [-1.66, 4.99, 18.7], [-1.66, 4.99, 21.05], [-3.33, 3.33, 21.05], [-3.33, 3.33, 23.41], [-1.66, 4.99, 23.41], [-1.68, 4.99, 25.69], [-3.33, 3.32, 25.76], [-3.37, 3.33, 28.07], [-1.77, 4.87, 27.9], [-1.66, 8.32, 6.98], [-3.33, 6.65, 6.97], [-3.33, 6.65, 9.3], [-1.67, 8.32, 9.32], [-1.66, 8.32, 11.64], [-3.33, 6.65, 11.64], [-3.33, 6.65, 14.0], [-1.66, 8.32, 14.0], [-1.66, 8.32, 16.35], [-3.33, 6.65, 16.35], [-3.33, 6.65, 18.7], [-1.66, 8.32, 18.7], [-1.66, 8.32, 21.05], [-3.33, 6.65, 21.05], [-3.33, 6.65, 23.41], [-1.66, 8.32, 23.41], [-1.69, 8.29, 25.64], [-3.45, 6.68, 26.01], [-3.09, 6.64, 28.37], [-4.89, 1.67, 27.81], [-8.32, 4.99, 6.98], [-6.66, 9.98, 6.97], [3.32, 6.65, 9.3], [-8.32, 4.99, 9.32], [-8.32, 4.99, 11.64], [0.0, 0.0, 11.64], [0.0, 0.0, 14.0], [-8.32, 4.99, 14.0], [-8.32, 4.99, 16.35], [0.0, 0.0, 16.35], [0.0, 0.0, 18.7], [-8.32, 4.99, 18.7], [-8.32, 4.99, 21.05], [0.0, 0.0, 21.05], [0.0, 0.0, 23.41], [-8.32, 4.99, 23.41], [-8.35, 5.01, 25.67], [3.29, 6.6, 25.83], [-0.08, 0.27, 28.11], [-8.36, 4.9, 27.88], [1.66, 4.99, 6.98], [-0.0, 3.33, 6.97], [-0.0, 3.33, 9.3], [1.66, 4.99, 9.32], [1.66, 4.99, 11.64], [-0.0, 3.33, 11.64], [-0.0, 3.33, 14.0], [1.66, 4.99, 14.0], [1.66, 4.99, 16.35], [-0.0, 3.33, 16.35], [-0.0, 3.33, 18.7], [1.66, 4.99, 18.7], [1.66, 4.99, 21.05], [-0.0, 3.33, 21.05], [-0.0, 3.33, 23.41], [1.66, 4.99, 23.41], [1.68, 4.95, 25.73], [-0.01, 3.31, 25.99], [-0.05, 3.42, 28.35], [2.03, 5.09, 28.42], [-1.66, 1.66, 6.98], [-0.0, 6.65, 6.97], [-0.0, 6.65, 9.3], [-1.67, 1.66, 9.32], [-1.66, 1.66, 11.64], [-0.0, 6.65, 11.64], [-0.0, 6.65, 14.0], [-1.66, 1.66, 14.0], [-1.66, 1.66, 16.35], [-0.0, 6.65, 16.35], [-0.0, 6.65, 18.7], [-1.66, 1.66, 18.7], [-1.66, 1.66, 21.05], [-0.0, 6.65, 21.05], [-0.0, 6.65, 23.41], [-1.66, 1.66, 23.41], [-1.65, 1.7, 25.67], [0.14, 6.64, 25.81], [-0.04, 6.62, 27.99], [-1.82, 1.79, 29.0], [-7.07, 8.35, 41.03], [-5.19, 2.47, 40.18], [-4.97, 7.32, 40.48], [-7.99, 3.18, 39.59], [-7.54, 8.16, 38.46], [-5.85, 2.12, 37.85], [-4.75, 7.54, 37.77], [-7.28, 3.56, 36.49], [-6.14, 8.99, 36.16], [-4.39, 3.01, 35.64], [-3.87, 7.98, 34.59], [-6.73, 3.96, 34.06], [-6.7, 8.59, 33.67], [-5.13, 2.63, 32.71], [-5.16, 7.13, 32.23], [-8.01, 3.14, 31.54], [2.4, 4.97, 30.47], [-5.64, 2.11, 30.27], [-2.63, 1.69, 41.03], [-7.4, 5.79, 40.18], [-0.54, 0.66, 40.48], [-0.23, 3.18, 39.59], [-3.11, 1.51, 38.46], [-8.07, 5.44, 37.85], [-0.31, 0.88, 37.77], [0.49, 3.56, 36.49], [-1.71, 2.34, 36.16], [-6.59, 6.34, 35.63], [0.58, 1.34, 34.6], [1.07, 3.98, 34.1], [-2.33, 1.95, 33.7], [-7.32, 5.94, 32.7], [-0.73, 0.59, 32.25], [-0.21, 3.2, 31.76], [-2.9, 1.47, 30.67], [-8.0, 5.56, 30.31], [-4.85, 5.02, 41.03], [0.36, 5.79, 40.18], [-2.75, 3.99, 40.48], [-2.44, 6.51, 39.59], [-5.33, 4.84, 38.46], [-0.31, 5.44, 37.85], [-2.53, 4.21, 37.77], [-1.73, 6.89, 36.49], [-3.92, 5.67, 36.16], [1.17, 6.34, 35.62], [-1.66, 4.64, 34.55], [-1.17, 7.29, 34.09], [-4.51, 5.21, 33.74], [0.45, 5.95, 32.7], [-2.94, 3.89, 32.06], [-2.51, 6.55, 31.79], [-5.25, 4.84, 30.57], [-0.46, 5.51, 30.37]], "relaxed_positions_A": [[-4.99, 4.99, 6.98], [-6.66, 3.33, 6.97], [-6.66, 3.33, 9.3], [-5.0, 4.99, 9.32], [-4.99, 4.99, 11.64], [-6.65, 3.33, 11.64], [-6.65, 3.33, 14.0], [-4.99, 4.99, 14.0], [-4.99, 4.99, 16.35], [-6.65, 3.33, 16.35], [-6.65, 3.33, 18.7], [-4.99, 4.99, 18.7], [-4.99, 4.99, 21.05], [-6.65, 3.33, 21.05], [-6.65, 3.33, 23.41], [-4.99, 4.99, 23.41], [-4.96, 4.99, 25.72], [-6.64, 3.38, 25.88], [-6.8, 3.26, 28.16], [-4.81, 5.14, 28.64], [-4.99, 8.32, 6.98], [-6.66, 6.65, 6.97], [-6.66, 6.65, 9.3], [-5.0, 8.32, 9.32], [-4.99, 8.32, 11.64], [-6.65, 6.65, 11.64], [-6.65, 6.65, 14.0], [-4.99, 8.32, 14.0], [-4.99, 8.32, 16.35], [-6.65, 6.65, 16.35], [-6.65, 6.65, 18.7], [-4.99, 8.32, 18.7], [-4.99, 8.32, 21.05], [-6.65, 6.65, 21.05], [-6.65, 6.65, 23.41], [-4.99, 8.32, 23.41], [-4.97, 8.34, 25.73], [-6.59, 6.68, 25.86], [-6.64, 6.53, 28.09], [-5.85, 9.14, 29.93], [-1.66, 4.99, 6.98], [-3.33, 3.33, 6.97], [-3.33, 3.33, 9.3], [-1.67, 4.99, 9.32], [-1.66, 4.99, 11.64], [-3.33, 3.33, 11.64], [-3.33, 3.33, 14.0], [-1.66, 4.99, 14.0], [-1.66, 4.99, 16.35], [-3.33, 3.33, 16.35], [-3.33, 3.33, 18.7], [-1.66, 4.99, 18.7], [-1.66, 4.99, 21.05], [-3.33, 3.33, 21.05], [-3.33, 3.33, 23.41], [-1.66, 4.99, 23.41], [-1.66, 5.0, 25.7], [-3.31, 3.32, 25.75], [-3.37, 3.35, 28.08], [-1.73, 4.9, 27.92], [-1.66, 8.32, 6.98], [-3.33, 6.65, 6.97], [-3.33, 6.65, 9.3], [-1.67, 8.32, 9.32], [-1.66, 8.32, 11.64], [-3.33, 6.65, 11.64], [-3.33, 6.65, 14.0], [-1.66, 8.32, 14.0], [-1.66, 8.32, 16.35], [-3.33, 6.65, 16.35], [-3.33, 6.65, 18.7], [-1.66, 8.32, 18.7], [-1.66, 8.32, 21.05], [-3.33, 6.65, 21.05], [-3.33, 6.65, 23.41], [-1.66, 8.32, 23.41], [-1.67, 8.3, 25.66], [-3.42, 6.66, 25.89], [-3.1, 6.69, 28.26], [-4.79, 1.61, 27.81], [-8.32, 4.99, 6.98], [-6.66, 9.98, 6.97], [3.32, 6.65, 9.3], [-8.32, 4.99, 9.32], [-8.32, 4.99, 11.64], [0.0, 0.0, 11.64], [0.0, 0.0, 14.0], [-8.32, 4.99, 14.0], [-8.32, 4.99, 16.35], [0.0, 0.0, 16.35], [0.0, 0.0, 18.7], [-8.32, 4.99, 18.7], [-8.32, 4.99, 21.05], [0.0, 0.0, 21.05], [0.0, 0.0, 23.41], [-8.32, 4.99, 23.41], [-8.34, 5.01, 25.68], [3.3, 6.63, 25.82], [-0.11, 0.29, 28.13], [-8.42, 4.98, 27.91], [1.66, 4.99, 6.98], [-0.0, 3.33, 6.97], [-0.0, 3.33, 9.3], [1.66, 4.99, 9.32], [1.66, 4.99, 11.64], [0.0, 3.33, 11.64], [0.0, 3.33, 14.0], [1.66, 4.99, 14.0], [1.66, 4.99, 16.35], [0.0, 3.33, 16.35], [0.0, 3.33, 18.7], [1.66, 4.99, 18.7], [1.66, 4.99, 21.05], [0.0, 3.33, 21.05], [0.0, 3.33, 23.41], [1.66, 4.99, 23.41], [1.7, 4.95, 25.75], [-0.01, 3.33, 25.9], [-0.01, 3.43, 28.33], [2.01, 5.08, 28.37], [-1.66, 1.66, 6.98], [-0.0, 6.65, 6.97], [-0.0, 6.65, 9.3], [-1.67, 1.66, 9.32], [-1.66, 1.66, 11.64], [0.0, 6.65, 11.64], [0.0, 6.65, 14.0], [-1.66, 1.66, 14.0], [-1.66, 1.66, 16.35], [0.0, 6.65, 16.35], [0.0, 6.65, 18.7], [-1.66, 1.66, 18.7], [-1.66, 1.66, 21.05], [0.0, 6.65, 21.05], [0.0, 6.65, 23.41], [-1.66, 1.66, 23.41], [-1.65, 1.7, 25.68], [0.14, 6.63, 25.79], [0.01, 6.58, 28.02], [-1.81, 1.84, 29.08], [-7.11, 8.35, 41.08], [-5.23, 2.47, 40.24], [-5.02, 7.32, 40.53], [-8.03, 3.19, 39.65], [-7.59, 8.17, 38.51], [-5.89, 2.12, 37.91], [-4.79, 7.54, 37.83], [-7.32, 3.56, 36.54], [-6.19, 9.0, 36.21], [-4.46, 3.01, 35.69], [-3.96, 7.97, 34.59], [-6.79, 3.95, 34.11], [-6.72, 8.59, 33.73], [-5.17, 2.63, 32.78], [-5.2, 7.1, 32.19], [-8.08, 3.13, 31.56], [2.41, 4.93, 30.49], [-5.68, 2.09, 30.33], [-2.68, 1.7, 41.08], [-7.45, 5.8, 40.24], [-0.58, 0.67, 40.53], [-0.27, 3.19, 39.65], [-3.15, 1.51, 38.51], [-8.11, 5.45, 37.91], [-0.36, 0.89, 37.83], [0.44, 3.56, 36.54], [-1.75, 2.34, 36.21], [-6.66, 6.34, 35.69], [0.49, 1.33, 34.61], [1.03, 3.97, 34.14], [-2.34, 1.95, 33.75], [-7.34, 5.93, 32.78], [-0.77, 0.56, 32.24], [-0.2, 3.14, 31.8], [-2.94, 1.46, 30.7], [-8.0, 5.55, 30.35], [-4.9, 5.03, 41.08], [0.32, 5.8, 40.24], [-2.8, 3.99, 40.53], [-2.49, 6.51, 39.65], [-5.37, 4.84, 38.51], [-0.35, 5.45, 37.91], [-2.57, 4.21, 37.83], [-1.77, 6.89, 36.54], [-3.97, 5.67, 36.21], [1.1, 6.34, 35.68], [-1.75, 4.65, 34.57], [-1.2, 7.3, 34.14], [-4.56, 5.22, 33.8], [0.42, 5.92, 32.77], [-3.01, 3.87, 32.11], [-2.52, 6.53, 31.86], [-5.29, 4.8, 30.6], [-0.46, 5.48, 30.45]], "largest_force_eV_per_A": 0.053}, "notes_on_the_results": {"warnings": ["r²SCAN all but closes CdO's gap, so its edges are less sure.", "The Fermi level has reached r²SCAN's own conduction band, whose carriers hold it back, so the barriers are less sure. The edges are read just behind the relaxed atoms.", "A negative barrier's size isn't reliable, since the edges were corrected after the charge had settled, and the k-mesh misses the band's extremum. It means that there is little or no barrier, and that the other is about the gap.", "The joined cell has rearranged, moving an atom of O in CdO by 2.2 Å, and another search could end elsewhere.", "The crystals have begun to react or mix, and the values include that. These atoms have lost at least half of their shortest bonds to their own crystal, and are bonded to the other: 1 O of CdO (from Cd to Zr)."]}, "run_times": ["structure search with the learned potential PET-MAD and D3 (194 atoms): 338 s on 16 vCPUs (AMD EPYC).", "r²SCAN+rVV10 potentials and edges of a bulk crystal in our DFT code (2 atoms): 6 s on 16 vCPUs (AMD EPYC).", "HSE06 band edges of a bulk crystal in our DFT code (2 atoms): 5 s on 16 vCPUs (AMD EPYC).", "r²SCAN+rVV10 relaxation of a slab in our DFT code, 8 runs (54 to 194 atoms): 59 to 1,795 s each on 16 vCPUs (AMD EPYC, Intel Xeon).", "r²SCAN+rVV10 single point of a slab in our DFT code, 3 runs (194 atoms): 246 to 445 s each on 60 vCPUs (AMD EPYC, Intel Xeon).", "r²SCAN+rVV10 single point of a slab in our DFT code, 4 runs (54 to 140 atoms): 48 to 222 s each on 16 vCPUs (AMD EPYC, Intel Xeon)."]}